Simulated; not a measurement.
{"material": "Cmcm ZrSi₂(010) on Pbca HfO₂(010)", "family": "metals on semiconductors and insulators", "design": {"substrate": "HfO2 Pbca", "film": "ZrSi2", "fit": 1}, "method": "One abrupt interface between two stoichiometric slabs in vacuum, at 0 K, with the film strained to the substrate. Indices are on the axes of each space group's standard setting. Each crystal was relaxed beforehand in r²SCAN+rVV10 in VASP. The learned potential PET-MAD ranked its faces and endings, and with D3 chose the arrangement, and but for magnetic metals and some other magnets set the film's thinning and inner displacements and each slab's far face, which DFT holds as they are. r²SCAN+rVV10 in our DFT code (PAW, 480 eV, dipole correction) relaxed up to 6 Å on each side of the interface, and the same atoms of each slab alone, for up to three pairs of endings. The values are those of the pair with the highest work of separation less the cost of its two cuts, which is the potential's less what the bare slabs gain in DFT. Band edges are those of the unstrained bulk crystals in HSE06, plus any spin–orbit shift from r²SCAN in VASP, lined up by the atoms' potentials in each slab's middle, and followed to the interface along any field there.", "check_against_measurements": {"summary": "The barriers were compared with published measurements on 249 pairs, whatever face was measured and with a pair's two barriers related by its measured gap, and were 0.45 eV off for electrons and 0.53 for holes (root mean square), with the largest misses on wide gaps. Their differences between two substrates under one metal beat predicting none, though for electrons only narrowly without the gaps of over 5 eV, but those between two metals on one substrate didn't: they were 0.44 eV off against 0.38, though 70% of those measured at 0.2 eV or more had the right sign. The works were compared with those of 62 pairs, mostly from liquid drops on ceramics or glass and then raised by 28% (the median by which the solid metals' calculated surface energies exceed their liquids' measured surface tensions), and were 0.76 J/m² too high on average, most of all on nitrides, SiC and diamond, and their differences were worse than predicting none (1.04 against 0.54 J/m²). The dipole is unchecked. Where two metals' barriers were calculated to differ by 0.65 eV or more, the measured difference was typically a third of that, so a ranking of metals is the calculation's, and may not hold in real contacts. The 25 electron barriers that were calculated at 0.6 eV or less, with 1.5 eV or more for holes, were 0.5 eV too low on average. About a fifth of the library was added after this comparison: most of its magnets, ordered alloys and semimetals, every crystal of over 24 atoms, and those with Pr, Nd or a noble gas. Eleven electron barriers with those metals, seven of them Cr's, were then 0.77 eV off, or 0.43 without Cr on BN, which was 2.2 eV too low. Three more were stopped unfinished.", "properties": {"electron barrier": {"bar": "missed, with an error in a change of substrate of 0.63 eV, against a bar of 0.40 and 1.31 for predicting no change", "least_change_taken_as_resolved": "0.65 eV"}, "hole barrier": {"bar": "missed, with an error in a change of substrate of 0.80 eV, against a bar of 0.40 and 1.71 for predicting no change", "least_change_taken_as_resolved": "0.8 eV"}}, "failed": {"a barrier's change between two metals on one substrate": "an error of 0.44 eV, against a bar of 0.40 and 0.38 for predicting no change", "work of separation": "an error in a change of 1.04 J/m², against a bar of 0.45 and 0.54 for predicting no change"}}, "known_limit": "Against measurements of liquid metals on crystals with a gap, this method's works of separation did worse than predicting no change. They are those of ideal, clean faces, and can be many times the measured ones, above all on diamond, SiC and nitrides.", "warnings": ["Nothing tests how far the two crystals would react in time, or whether this interface could be grown. Other faces, endings or oxygen contents can give very different values."], "caution": "Some of these results are doubtful; see the notes after them.", "substrate": {"formula": "HfO2", "space_group": "Pbca", "lattice_lengths_A": [5.037, 9.968, 5.214], "face": "(010)", "cells_in_the_ending": 1, "outer_planes_before_relaxing": "O₂, Hf₂ at 0.9 Å, O₂ at 1.8 Å, O₂ at 2.3 Å", "on_the_relaxed_bare_face": "each element's outermost atom lies at a depth of 0.0 Å for O and 1.0 Å for Hf", "hse06_gap_eV": 6.01, "r2scan_rvv10_gap_without_spin_orbit_coupling_eV": 4.88, "spin_orbit_coupling_included": true, "bare_ionisation_energy_eV": 8.65, "bare_electron_affinity_eV": 2.64}, "film": {"formula": "ZrSi2", "space_group": "Cmcm", "lattice_lengths_A": [3.682, 14.811, 3.664], "face": "(010)", "cells_in_the_ending": 1, "outer_planes_before_relaxing": "Zr, Si at 0.8 Å, Si at 2.3 Å", "on_the_relaxed_bare_face": "each element's outermost atom lies at a depth of 0.0 Å for Si and 0.7 Å for Zr", "note": "The lattice lengths are the unstrained crystal's, and the bare levels the strained film's.", "bare_work_function_eV": 4.53}, "fit": "2 cells of ZrSi₂(010) on 1 of HfO₂(010), with [10-1] along [100], in 26.3 Å² and 72 atoms; the film is strained by +0.4% and −3.0% in the plane and +1.3% along its normal", "values": {"electron_barrier_eV": 1.49, "hole_barrier_eV": 4.52, "work_of_separation_J_per_m2": 2.44, "shortest_distance_across_A": 2.09, "interface_dipole_eV": 0.4}, "standard_errors": {}, "definitions": {"electron_barrier_eV": "The substrate's conduction edge less the Fermi level.", "hole_barrier_eV": "The Fermi level less the substrate's valence edge.", "work_of_separation_J_per_m2": "The energy to part the interface into two relaxed slabs, with the film still strained.", "shortest_distance_across_A": "The shortest distance between an atom of the substrate and one of the film.", "interface_dipole_eV": "How far joining raises the film's levels against the substrate's, from where a common vacuum level puts them."}, "search": ["the learned potential PET-MAD, with D3's dispersion, relaxed 30 placings of 3 pairs of endings, and has a work of separation of 2.61 J/m² for this one", "HfO₂ ends, before relaxing and in one cell of its face, in O₂, Hf₂ at 0.9 Å, O₂ at 1.8 Å, O₂ at 2.3 Å", "ZrSi₂ ends, before relaxing and in one cell of its face, in Zr, Si at 0.8 Å, Si at 2.3 Å"], "other_endings": ["in the same DFT with ZrSi₂ ending in Si₂, Zr at 2.1 Å, Si at 2.9 Å, which ranks 0.31 J/m² behind: electron barrier 1.06 eV, hole barrier 4.95 eV, dipole +1.71 eV and work of separation 2.45 J/m², with a bare work function of 5.41 eV for ZrSi₂ and Si–O nearest across (its joined cell's furthest atom, of Si, moved 0.28 Å)", "in the same DFT with ZrSi₂ ending in Si, Zr at 0.8 Å, Si₂ at 2.9 Å, which ranks 0.64 J/m² behind: electron barrier 1.62 eV, hole barrier 4.39 eV, dipole +0.11 eV and work of separation 1.97 J/m², with a bare work function of 4.37 eV for ZrSi₂ and Si–O nearest across (its joined cell's furthest atom, of O, moved 0.61 Å)"], "bonding": "shortest distance across 2.09 Å (Zr–O, the film's atom first); contacts within 1.17 times their covalent radii and 0.7 Å of both atoms' shortest: Zr–O 7.6 per nm² at 2.09 Å", "structure": {"cell_A": [[5.037, 0.0, 0.0], [0.0, 5.214, 0.0], [0.0, 0.0, 48.0]], "symbols": "O O Hf Hf O O O O Hf Hf O O O O Hf Hf O O O O Hf Hf O O O O Hf Hf O O O O Hf Hf O O O O Hf Hf O O O O Hf Hf O O Si Si Zr Si Si Zr Si Si Zr Si Si Zr Si Si Zr Si Si Zr Si Si Zr Si Si Zr", "substrate_atoms": 48, "positions_from_the_learned_potential_A": [[4.57, 4.41, 7.12], [2.06, 3.42, 7.11], [3.69, 2.94, 8.12], [1.17, 4.88, 8.12], [2.49, 1.2, 8.93], [5.0, 1.41, 8.93], [2.56, 3.92, 9.54], [0.04, 3.9, 9.54], [1.27, 2.38, 10.38], [3.79, 0.23, 10.38], [0.63, 0.66, 11.32], [3.15, 1.95, 11.32], [3.17, 4.57, 12.14], [0.65, 3.25, 12.14], [3.81, 2.79, 13.08], [1.29, 5.03, 13.08], [5.02, 1.24, 13.99], [2.51, 1.36, 13.99], [0.01, 3.97, 14.46], [2.53, 3.85, 14.46], [1.23, 2.42, 15.37], [3.75, 0.18, 15.37], [1.86, 0.64, 16.31], [4.37, 1.96, 16.31], [4.37, 4.57, 17.13], [1.86, 3.25, 17.13], [3.75, 2.79, 18.06], [1.23, 5.03, 18.06], [2.53, 1.24, 18.97], [0.01, 1.36, 18.97], [2.51, 3.97, 19.44], [5.02, 3.85, 19.44], [1.29, 2.42, 20.36], [3.81, 0.18, 20.36], [0.63, 0.66, 21.35], [3.15, 1.95, 21.35], [3.16, 4.56, 22.14], [0.65, 3.26, 22.14], [3.82, 2.8, 23.04], [1.3, 5.02, 23.04], [0.06, 1.29, 23.99], [2.57, 1.32, 23.99], [0.0, 4.01, 24.5], [2.52, 3.81, 24.5], [1.22, 2.39, 25.36], [3.74, 0.22, 25.36], [1.84, 0.61, 26.22], [4.35, 2.0, 26.21], [0.41, 1.25, 40.88], [2.93, 1.27, 40.89], [4.18, 5.17, 38.69], [4.18, 2.56, 37.92], [0.4, 3.87, 36.37], [0.4, 1.26, 35.54], [1.66, 5.17, 33.38], [4.18, 5.17, 33.39], [2.92, 1.26, 31.25], [0.4, 1.26, 30.4], [4.18, 5.15, 28.79], [1.66, 5.19, 28.19], [2.93, 3.86, 40.88], [0.41, 3.87, 40.89], [1.66, 2.56, 38.69], [1.66, 5.17, 37.92], [2.92, 1.26, 36.37], [2.92, 3.87, 35.54], [4.18, 2.57, 33.38], [1.66, 2.56, 33.39], [0.4, 3.86, 31.25], [2.92, 3.88, 30.41], [1.65, 2.59, 28.82], [4.18, 2.55, 28.2]], "relaxed_positions_A": [[4.57, 4.41, 7.12], [2.06, 3.42, 7.11], [3.69, 2.94, 8.12], [1.17, 4.88, 8.12], [2.49, 1.2, 8.93], [5.0, 1.41, 8.93], [2.56, 3.92, 9.54], [0.04, 3.9, 9.54], [1.27, 2.38, 10.38], [3.79, 0.23, 10.38], [0.63, 0.66, 11.32], [3.15, 1.95, 11.32], [3.17, 4.57, 12.14], [0.65, 3.25, 12.14], [3.81, 2.79, 13.08], [1.29, 5.03, 13.08], [5.02, 1.24, 13.99], [2.51, 1.36, 13.99], [0.01, 3.97, 14.46], [2.53, 3.85, 14.46], [1.23, 2.42, 15.37], [3.75, 0.18, 15.37], [1.86, 0.64, 16.31], [4.37, 1.96, 16.31], [4.37, 4.57, 17.13], [1.86, 3.25, 17.13], [3.75, 2.79, 18.06], [1.23, 5.03, 18.06], [2.53, 1.24, 18.97], [0.01, 1.36, 18.97], [2.51, 3.97, 19.44], [5.02, 3.85, 19.44], [1.29, 2.42, 20.36], [3.81, 0.18, 20.36], [0.66, 0.65, 21.29], [3.18, 1.96, 21.29], [3.18, 4.56, 22.11], [0.66, 3.26, 22.11], [3.82, 2.79, 23.05], [1.3, 5.03, 23.05], [0.05, 1.28, 23.95], [2.57, 1.32, 23.95], [-0.01, 4.0, 24.45], [2.51, 3.82, 24.44], [1.22, 2.4, 25.34], [3.73, 0.19, 25.37], [1.86, 0.66, 26.2], [4.4, 1.92, 26.21], [0.38, 1.3, 40.93], [2.89, 1.31, 40.93], [4.15, 5.22, 38.74], [4.15, 2.61, 37.96], [0.37, 3.92, 36.41], [0.37, 1.31, 35.59], [1.63, 5.22, 33.43], [4.15, 5.22, 33.43], [2.89, 1.31, 31.28], [0.37, 1.31, 30.42], [4.14, 5.23, 28.85], [1.63, 5.17, 28.14], [2.9, 3.9, 40.93], [0.38, 3.92, 40.93], [1.63, 2.61, 38.74], [1.63, 5.22, 37.96], [2.89, 1.31, 36.41], [2.89, 3.92, 35.59], [4.15, 2.61, 33.43], [1.63, 2.61, 33.43], [0.37, 3.91, 31.28], [2.89, 3.92, 30.43], [1.65, 2.59, 28.85], [4.17, 2.66, 28.14]], "largest_force_eV_per_A": 0.036}, "notes_on_the_results": {"warnings": ["Alone, the slab of ZrSi₂ has rearranged, moving an atom of Si by 1.5 Å. Its bare levels are that slab's, and the work is measured against it."]}, "run_times": ["structure search with the learned potential PET-MAD and D3 (72 atoms): 178 s on 16 vCPUs (AMD EPYC).", "r²SCAN+rVV10 potentials and edges of a bulk crystal in our DFT code (24 atoms): 12 s on 16 vCPUs (Intel Xeon).", "HSE06 band edges of a bulk crystal in our DFT code (24 atoms): 25 s on 60 vCPUs (AMD EPYC).", "r²SCAN+rVV10 relaxation of a slab in our DFT code, 7 runs (24 to 72 atoms): 20 to 328 s each on 16 vCPUs (AMD EPYC, Intel Xeon).", "r²SCAN+rVV10 single point of a slab in our DFT code, 7 runs (24 to 72 atoms): 13 to 135 s each on 16 vCPUs (AMD EPYC)."]}